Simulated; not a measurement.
{"formula": "NaIr4S8", "space_group": "Cm", "property": "orbital make-up of the electronic states", "method": {"name": "r²SCAN, with Löwdin's projections of the states", "program": "our DFT code", "known_error": "In our tests on 61 crystals, our DFT code and VASP agreed within 0.05 eV on a centre and 1 point on a share nine times in ten, but another choice of orbitals often changes a share by 10 to 60% of itself, and typically moves a centre by 0.1 eV, or by 0.3 for an early metal's d and 0.7 for a metal's p."}, "notes": ["Our DFT code projects the states on free atoms' orbitals, made orthogonal by Löwdin's method, and our own script averages over energy, so counts and shares are approximate.", "A shell's centre is the mean energy of the middle 80% of its filled states, over all its element's atoms, and its marks are the means around their 10% and 90% points. Its count includes its share of the bonds, so a formally empty shell has one too.", "Energies are from the Fermi level, and states are counted down to −12 eV, or −17 for S 3p. A shell may have gaps between its marks, so its centre is a mean and needn't be a level. Weight in a distant band can pull a mark far out, and the centre too.", "Densities of states are of both spins, and are converged to about 5%, except beside narrow peaks and in dips. Those at the Fermi level are averaged over about 0.1 eV, so beside a steep edge they take in its tail.", "The rest of the states lies in shells that aren't named, such as most elements' outer s, or in no orbital, as between the atoms. Most metals' empty p shells aren't projected on, so their neighbours' counts and shares take in part of that weight.", "These states are calculated without spin–orbit coupling, which would split Ir 5d."], "values": {"filled_shells": {"Ir 5d": {"electrons_per_atom": 7.5, "centre_eV": -3.05, "lower_mark_eV": -6.1, "upper_mark_eV": -0.8}, "S 3p": {"electrons_per_atom": 4.4, "centre_eV": -4.03, "lower_mark_eV": -6.8, "upper_mark_eV": -0.9}}, "states_at_the_fermi_level_per_eV_per_atom": 0.3, "mean_states_per_eV_per_atom_in_ranges_from_the_fermi_level": {"−1.5 to 0 eV": 0.73, "−0.3 to 0 eV": 0.36, "0 to 0.3 eV": 0.25, "0 to 1.5 eV": 0.067}, "shares_at_the_fermi_level_percent": {"S 3p": 57, "Ir 5d": 38, "the rest": 5}, "states_at_the_fermi_level_per_eV_per_atom_of_its_element": {"Ir 5d": 0.37, "S 3p": 0.27}}, "structure": {"cell": {"a": 15.196, "b": 3.581, "c": 10.5, "beta": 124.98}, "sites": [["Na", "2a", 0, 0, 0], ["Ir", "2a", 0.0711, 0, 0.3938], ["Ir", "2a", 0.2855, 0, 0.111], ["Ir", "2a", 0.5965, 0, 0.7522], ["Ir", "2a", 0.8073, 0, 0.4762], ["S", "2a", 0.219, 0, 0.8399], ["S", "2a", 0.2607, 0, 0.5793], ["S", "2a", 0.3421, 0, 0.3666], ["S", "2a", 0.5352, 0, 0.4977], ["S", "2a", 0.6165, 0, 0.2875], ["S", "2a", 0.6591, 0, 0.0198], ["S", "2a", 0.9011, 0, 0.157], ["S", "2a", 0.9785, 0, 0.7114]], "relaxed_in": "r²SCAN", "starting_structure": "a guess, made by putting other elements into another crystal's structure, and relaxing or resizing it with learned potentials"}, "ground_state": {"method": "r²SCAN", "program": "our DFT code", "energy_above_hull_meV_per_atom": 0, "magnetic_order": "none"}, "notes_on_the_results": {"notes": ["Within 1.5 eV of the Fermi level the density of states, per eV and atom and averaged over about 0.1 eV, is highest (1.15) at the lower end of that range. Unaveraged, it is under 0.002, as in a gap or a very light band, from about +0.32 to +1.27 eV.", "The remaining notes are on the crystal's structure and ground state.", "The ground state's Fermi level lies about 0.3 eV below a gap of about 1.0 eV, with 1 hole between them for every 13 atoms."]}, "run_times": {"this_property": ["Our DFT code, r²SCAN single point with density of states (13 atoms, 11×11×11 k-mesh, 19×19×19 k-mesh for the density of states): 9.2 min on 16 vCPUs (Intel Xeon)."]}}